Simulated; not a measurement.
{"formula": "Y5PdIn2", "space_group": "Pbam", "property": "plasma frequency and Fermi velocity", "method": {"name": "r²SCAN", "program": "The DFT code and BoltzTraP2 26.3.1", "known_error": "In our tests on 28 metals, its plasma frequencies missed the measured ones by 13% in the median and were mostly too high, most of all in the magnets Fe and FeSn, at 1.7 and 2.6 times the measured."}, "notes": ["BoltzTraP2 interpolated the bands from 4056 irreducible k-points. The sums over the Fermi surface are at 300 K, without spin–orbit coupling. The plasma frequency is Drude's, unscreened. All electrons are taken to have one mean free path λ, which isn't calculated. Correlations that make electrons heavier are left out."], "structure": {"cell": {"a": 7.2, "b": 12.627, "c": 4.837}, "sites": [["Y", "2a", 0, 0, 0], ["Y", "4g", 0.124, 0.2862, 0], ["Y", "4h", 0.1817, 0.5846, 0.5], ["Pd", "2c", 0, 0.5, 0], ["In", "4h", 0.1059, 0.8396, 0.5]], "relaxed_in": "r²SCAN", "starting_structure": "a guess, made by putting other elements into a known structure and scaling its cell"}, "values": {"plasma_frequency_eV": 1.84, "rms_fermi_velocity_1e5_m_per_s": 2.26, "resistivity_times_mean_free_path_1e-16_ohm_m2": 35.1, "lowest_plasma_frequency_eV": 1.48, "highest_plasma_frequency_eV": 2.03, "resistivity_times_mean_free_path_along_best_axis_1e-16_ohm_m2": 30.2, "resistivity_times_mean_free_path_along_worst_axis_1e-16_ohm_m2": 49.0}, "ground_state": {"method": "r²SCAN", "program": "dft", "energy_above_hull_meV_per_atom": 40, "magnetic_order": "none"}, "notes_on_the_results": {"notes": ["The plasma frequency is 2.03 eV along c, 1.96 along a and 1.48 along b, with a root mean square of 1.84. On their own k-mesh, these sums have 0.70 states per eV and atom at the Fermi level.", "The resistivity times λ is 30.2 × 10⁻¹⁶ Ω m² along c, 31.4 along a and 49.0 along b, with a harmonic mean of 35.1."]}, "run_times": {"this_property": ["r²SCAN single point with band energies, 15 runs (16 atoms, 96 k-points): from 10 s (bands at 42 k-points) to 2.0 min (bands at 1,014 k-points) on 16 vCPUs, summing to 15 min.", "BoltzTraP2, band interpolation and Boltzmann transport, 5 runs (16 atoms, 11 bands): from 3 s (42 irreducible k-points) to 14 s (1,470 irreducible k-points) on 4 vCPUs (AMD EPYC), summing to 29 s.", "BoltzTraP2, band interpolation and Boltzmann transport (16 atoms, 11 bands, 4,056 irreducible k-points): 83 s on 32 vCPUs (AMD EPYC).", "Together these used 4.9 vCPU-hours."]}}